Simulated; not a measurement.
{"title": "Ordered monolayers of R–PO(OH)₂ (R = 1H,1H,2H,2H-perfluorodecyl) on bare NiAl(110)", "method": "Plane-wave PAW DFT in VASP 6.6.1, at 0 K with no vibrations. rev-vdW-DF2 relaxed the structures, and r²SCAN+rVV10, optB88-vdW and BEEF-vdW are single points on those. The three vdW-DFs use VASP's recommended PAW datasets at 500 eV, and r²SCAN+rVV10 harder ones at 600 eV. The single points have real-space projectors, a dipole correction and on a metal a finer mesh of k-points than the relaxations. Smearing is Gaussian, of 0.15 eV on a metal and otherwise 0.03, and energies are extrapolated to none. At each density, rigid molecules with extended chains were packed from random starts, the learned potential PET-MAD-S with D3 relaxed and varied the best of those, and DFT relaxed the lowest few. The free molecule is the lowest of up to four conformers, with its chain extended. A second search on the potential began from the lowest arrangements of the heads and their protons that it had found with ethyl tails.", "known_errors": "This kind of calculation missed our marks against measured monolayers, each of which was compared at its measured density, or else at the one with the lowest energy per molecule. For 33 layers the change of work function was off by 0.5 to 0.6 eV (69 to 87%, by the functional), mostly too negative, which is about as poor as guessing one value. Only 8 of those were measured from a clean face, and there rev-vdW-DF2 was off by 0.4 eV (56%). The tilts of 22 were off by 23° (109%), mostly too large. The thicknesses of 13 were off by 18%, and the densities of 18 by 19%, both mostly too small. The energies are unchecked. A second, harder search of 55 random layers found a packing over 0.1 eV lower for 3 of them, by up to 0.3 eV (16%). It moved their changes of work function, which depend strongly on the packing, by about 0.14 eV (12%) on average, and by up to 1.6 eV. Finer k-points moved 16 layers' energies by at most 0.02 eV (0.3% on average). The layer is a perfect crystal with at most three molecules in its cell, on a flat face. So small a cell can space the heads unevenly, which overstates a layer's crowding. A real layer has disordered chains, domains and pinholes, and may rebuild the face, as thiolates do on Cu, Ag and Au by binding adatoms. The search started from the stated form of the head, with acidic protons free to move, so another form may be lower. No barrier to forming the layer, or to its falling apart, was calculated. The energies leave out the entropy that a gas loses on binding, and any solvent, so they don't by themselves say which density forms. ", "face": {"name": "bare NiAl(110)", "made": "The slab was cut from the bulk crystal, with 4 atomic layers. The lowest 2 are held at the bulk's places. It keeps the lattice constants of r²SCAN+rVV10, and was relaxed again in each layer's own cell."}, "molecule": {"formula": "C₁₀H₆F₁₇O₃P", "smiles": "OP(=O)(O)CCC(F)(F)C(F)(F)C(F)(F)C(F)(F)C(F)(F)C(F)(F)C(F)(F)C(F)(F)F", "R": "1H,1H,2H,2H-perfluorodecyl"}, "equation": "R–PO(OH)₂ → RPO₃H* + ½ H₂", "notation": "* marks what is on the face, and a negative energy is downhill from the clean face and the gas. A tilt is from the face's normal, and the thickness runs from the clean face's highest atom to each molecule's highest, both other than H, and is averaged over the cell's molecules. The change of work function is that of the vacuum level over the face, against that under the slab.", "layers": [{"molecules_per_nm²": 3.46, "area_per_molecule_Å²": 28.9, "molecules_in_the_cell": 2, "k_points": "4×8", "energy_of_the_equation_per_molecule_eV": {"rev-vdW-DF2": -2.86, "r²SCAN+rVV10": -3.1, "optB88-vdW": -3.54, "BEEF-vdW": -2.76}, "energy_per_area_in_rev-vdW-DF2_eV_per_nm²": -9.9, "change_of_work_function_eV": {"rev-vdW-DF2": -0.42, "r²SCAN+rVV10": -0.52, "optB88-vdW": -0.42, "BEEF-vdW": -0.34}, "work_function_of_the_clean_slab_eV": {"rev-vdW-DF2": 4.92, "r²SCAN+rVV10": 4.87, "optB88-vdW": 4.9, "BEEF-vdW": 4.91}, "tilt_of_each_tail_degrees": [27, 34], "thickness_Å": 15.1, "gauche_bonds_within_the_cell's_tails": 0, "each_molecule's_bonds_to_the_face_Å": ["O–Al 1.90, O–Al 1.96", "O–Al 1.87, O–Al 1.88"], "packings_relaxed_with_the_potential": 239, "DFT's_other_packings_above_it_eV_per_molecule": [0.11, 0.33]}, {"molecules_per_nm²": 2.89, "area_per_molecule_Å²": 34.6, "molecules_in_the_cell": 1, "k_points": "6×8", "energy_of_the_equation_per_molecule_eV": {"rev-vdW-DF2": -2.9, "r²SCAN+rVV10": -3.14, "optB88-vdW": -3.58, "BEEF-vdW": -2.83}, "energy_per_area_in_rev-vdW-DF2_eV_per_nm²": -8.4, "change_of_work_function_eV": {"rev-vdW-DF2": -0.07, "r²SCAN+rVV10": -0.15, "optB88-vdW": -0.05, "BEEF-vdW": -0.01}, "work_function_of_the_clean_slab_eV": {"rev-vdW-DF2": 4.92, "r²SCAN+rVV10": 4.88, "optB88-vdW": 4.9, "BEEF-vdW": 4.91}, "tilt_of_each_tail_degrees": [49], "thickness_Å": 13.0, "gauche_bonds_within_the_cell's_tails": 0, "each_molecule's_bonds_to_the_face_Å": ["O–Al 1.88, O–Al 1.91"], "packings_relaxed_with_the_potential": 240, "DFT's_other_packings_above_it_eV_per_molecule": [0.16, 0.19, 0.23]}, {"molecules_per_nm²": 2.47, "area_per_molecule_Å²": 40.4, "molecules_in_the_cell": 2, "k_points": "5×5", "energy_of_the_equation_per_molecule_eV": {"rev-vdW-DF2": -2.86, "r²SCAN+rVV10": -3.06, "optB88-vdW": -3.46, "BEEF-vdW": -2.74}, "energy_per_area_in_rev-vdW-DF2_eV_per_nm²": -7.1, "change_of_work_function_eV": {"rev-vdW-DF2": -0.26, "r²SCAN+rVV10": -0.34, "optB88-vdW": -0.25, "BEEF-vdW": -0.2}, "work_function_of_the_clean_slab_eV": {"rev-vdW-DF2": 4.89, "r²SCAN+rVV10": 4.85, "optB88-vdW": 4.87, "BEEF-vdW": 4.88}, "tilt_of_each_tail_degrees": [50, 52], "thickness_Å": 12.1, "gauche_bonds_within_the_cell's_tails": 1, "each_molecule's_bonds_to_the_face_Å": ["O–Al 1.88, O–Al 1.93", "O–Al 1.85, O–Al 1.86"], "packings_relaxed_with_the_potential": 239, "DFT's_other_packings_above_it_eV_per_molecule": [0.16, 0.22]}], "between_the_densities": {"molecules_per_nm²_with_the_lowest_energy_per_molecule": {"rev-vdW-DF2": 2.89, "r²SCAN+rVV10": 2.89, "optB88-vdW": 2.89, "BEEF-vdW": 2.89}, "one_density_is_within_0.05_eV_of_the_lowest_in_every_method": true, "energy_of_each_added_molecule_eV": {"from 2.47 to 2.89 per nm²": {"rev-vdW-DF2": -3.1, "r²SCAN+rVV10": -3.6, "optB88-vdW": -4.4, "BEEF-vdW": -3.4}, "from 2.89 to 3.46 per nm²": {"rev-vdW-DF2": -2.7, "r²SCAN+rVV10": -2.9, "optB88-vdW": -3.3, "BEEF-vdW": -2.4}}, "note": "An added molecule's energy is a small difference between two layers, which magnifies their errors several times."}, "structure_of_one_layer": {"molecules_per_nm²": 3.46, "cell_Å": [[-8.572, 8.082, 0.0], [-2.857, -4.041, 0.0], [0.0, 0.0, 42.0]], "atoms_Å": ["Ni -2.86 2.02 1.00 held", "Al -4.29 4.04 1.00 held", "Ni -5.71 4.04 3.02 held", "Al -7.14 2.02 3.02 held", "Ni -8.58 2.02 5.03", "Al -7.13 4.04 5.03", "Ni -8.55 4.06 6.92", "Al -7.09 6.08 7.39", "Ni -8.57 6.06 1.00 held", "Al -1.43 0.00 1.00 held", "Ni -2.86 0.00 3.02 held", "Al -4.29 -2.02 3.02 held", "Ni -2.88 2.01 5.14", "Al -4.31 -0.01 5.03", "Ni -5.74 -0.01 6.93", "Al -4.35 2.01 7.45", "Ni -2.86 -2.02 1.00 held", "Al -4.29 0.00 1.00 held", "Ni -5.71 0.00 3.02 held", "Al -4.29 2.02 3.02 held", "Ni -5.71 2.02 5.03", "Al -4.29 4.04 5.03", "Ni -5.71 4.04 6.95", "Al -7.15 2.02 7.17", "Ni -8.57 2.02 1.00 held", "Al -10.00 4.04 1.00 held", "Ni 0.00 0.00 3.02 held", "Al -1.43 -2.02 3.02 held", "Ni -2.86 -2.02 5.04", "Al -1.43 0.00 5.04", "Ni -2.89 -0.01 6.89", "Al -4.27 -2.03 7.34", "Ni -5.71 2.02 1.00 held", "Al -7.14 4.04 1.00 held", "Ni -8.57 4.04 3.02 held", "Al -7.14 6.06 3.02 held", "Ni -8.56 6.07 5.12", "Al -9.98 4.05 5.02", "Ni 0.04 0.01 6.89", "Al -1.44 -2.00 7.37", "O -7.29 6.15 9.28", "P -8.56 5.92 10.10", "O -9.85 6.21 9.31", "O -8.57 6.91 11.36", "C -8.54 4.24 10.70", "C -7.31 3.79 11.51", "C -7.61 3.75 12.99", "F -8.72 2.97 13.24", "F -7.93 5.03 13.45", "C -6.43 3.21 13.86", "F -6.12 1.96 13.39", "F -5.36 4.03 13.64", "C -6.70 3.10 15.41", "F -7.75 2.26 15.59", "F -7.04 4.34 15.88", "C -5.48 2.59 16.25", "F -5.14 1.34 15.81", "F -4.44 3.44 16.04", "C -5.73 2.51 17.80", "F -5.83 3.78 18.29", "F -6.90 1.86 18.04", "C -4.58 1.75 18.57", "F -3.37 2.12 18.06", "F -4.74 0.41 18.38", "C -4.57 2.04 20.11", "F -4.14 3.32 20.31", "F -5.84 1.91 20.60", "C -3.64 1.11 20.95", "F -4.08 -0.17 20.95", "F -2.38 1.13 20.46", "F -3.62 1.55 22.22", "H -8.44 6.47 12.23", "H -8.59 3.65 9.77", "H -9.48 4.03 11.23", "H -6.43 4.44 11.33", "H -7.01 2.77 11.20", "O -4.12 1.99 9.32", "P -2.82 1.57 10.03", "O -1.56 1.82 9.19", "O -2.88 0.05 10.48", "C -2.68 2.45 11.59", "C -1.46 1.93 12.35", "C -1.26 2.65 13.66", "F -2.37 2.51 14.47", "F -1.09 4.01 13.47", "C -0.01 2.13 14.43", "F -0.04 0.76 14.41", "F 1.10 2.53 13.71", "C 0.16 2.60 15.91", "F -0.93 2.18 16.62", "F 0.20 3.96 15.92", "C 1.46 2.06 16.63", "F 1.43 0.69 16.59", "F 2.55 2.50 15.95", "C 1.60 2.51 18.13", "F 1.68 3.87 18.16", "F 0.48 2.13 18.82", "C 2.85 1.92 18.87", "F 3.97 2.29 18.18", "F 2.77 0.56 18.88", "C 3.02 2.40 20.36", "F 3.19 3.75 20.38", "F 1.90 2.09 21.07", "C 4.24 1.76 21.11", "F 4.07 0.43 21.26", "F 5.40 1.99 20.46", "F 4.31 2.33 22.34", "H -2.37 -0.61 9.93", "H -3.61 2.29 12.16", "H -2.59 3.52 11.34", "H -0.55 2.05 11.75", "H -1.58 0.86 12.57"]}, "run_times": ["rev-vdW-DF2 relaxation of a molecule in VASP, with the learned potential PET-MAD-S choosing the steps, 3 runs (37 atoms): 749 to 2,086 s each on 32 vCPUs (AMD EPYC).", "single points of a molecule in VASP, in rev-vdW-DF2, optB88-vdW, BEEF-vdW (37 atoms): 1,159 s on 32 vCPUs (AMD EPYC).", "single points of a molecule in VASP, in r²SCAN+rVV10 (37 atoms): 684 s on 32 vCPUs (AMD EPYC).", "rev-vdW-DF2 relaxation of a molecule in VASP, with the learned potential PET-MAD-S choosing the steps (2 atoms): 160 s on 8 vCPUs (AMD EPYC).", "single points of a molecule in VASP, in rev-vdW-DF2, optB88-vdW, BEEF-vdW (2 atoms): 206 s on 8 vCPUs (AMD EPYC).", "single points of a molecule in VASP, in r²SCAN+rVV10 (2 atoms): 183 s on 8 vCPUs (AMD EPYC).", "search over packings with the learned potential PET-MAD-S and D3, 12 runs (64 to 128 atoms): 327 to 1,402 s each on 32 vCPUs (AMD EPYC, Intel Xeon).", "rev-vdW-DF2 relaxation in VASP, with the learned potential PET-MAD-S choosing the steps, 15 runs (56 to 128 atoms): 851 to 24,079 s each on 32 vCPUs (AMD EPYC, Intel Xeon).", "rev-vdW-DF2 relaxation in VASP, with the learned potential PET-MAD-S choosing the steps, 5 runs (24 to 40 atoms): 679 to 1,402 s each on 16 vCPUs (AMD EPYC, Intel Xeon).", "single points in VASP, in rev-vdW-DF2, optB88-vdW, BEEF-vdW, 4 runs (56 to 128 atoms): 1,685 to 9,389 s each on 32 vCPUs (AMD EPYC, Intel Xeon).", "single points in VASP, in r²SCAN+rVV10, 5 runs (24 to 112 atoms): 3,858 to 13,320 s each on 32 vCPUs (AMD EPYC, Intel Xeon).", "single points in VASP, in rev-vdW-DF2, with spin, 3 runs (60 to 128 atoms): 593 to 2,991 s each on 32 vCPUs (AMD EPYC, Intel Xeon).", "single points in VASP, in rev-vdW-DF2, optB88-vdW, BEEF-vdW, 2 runs (24 to 40 atoms): 2,245 to 2,789 s each on 16 vCPUs (AMD EPYC).", "search over packings with the learned potential PET-MAD-S and D3, 6 runs (36 to 60 atoms): 182 to 646 s each on 16 vCPUs (AMD EPYC, Intel Xeon).", "single points in VASP, with no result as it ran out of memory: 6,730 s on 32 vCPUs (Intel Xeon).", "single points in VASP, in r²SCAN+rVV10 (128 atoms): 17,453 s on 60 vCPUs (AMD EPYC)."]}